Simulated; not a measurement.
{"formula": "FrKTl2Cl8", "space_group": "I-4", "property": "band gap", "method": {"name": "HSE06, without phonons or spin–orbit coupling, but for the values that name the coupling", "program": "dft", "known_error": "In our tests on 150 semiconductors to which it gave 1 to 4 eV, HSE06 missed the measured gap by 0.3 eV on average, and was up to about 1 eV too narrow in ionic ones."}, "notes": ["The change that spin–orbit coupling makes to the gap is from HSE06 made self-consistent with it.", "In our tests on 16 gaps under 4 eV, HSE06 with the coupling was 0.2 eV narrower than measured on average, and it can be 1 eV narrower in an ionic crystal.", "The remaining notes are on the crystal's structure and ground state.", "Nearly all the compounds of Fr from which the hull is built are copies of like elements' compounds, so a missing competing phase is likelier than usual."], "values": {"band_gap_eV": 3.77, "gap_type": "direct", "valence_top_at": "Γ", "conduction_bottom_at": "Γ", "least_direct_gap_eV": 3.77, "band_gap_with_spin_orbit_eV": 3.7, "least_direct_gap_with_spin_orbit_eV": 3.7}, "structure": {"cell": {"a": 7.186, "c": 15.408}, "sites": [["Fr", "2a", 0, 0, 0], ["K", "2c", 0, 0.5, 0.25], ["Tl", "2b", 0, 0, 0.5], ["Tl", "2d", 0, 0.5, 0.75], ["Cl", "8g", 0.1504, 0.2359, 0.4081], ["Cl", "8g", 0.1823, 0.7287, 0.8325]], "relaxed_in": "r²SCAN+rVV10", "starting_structure": "a guess, made by putting other elements into another crystal's structure, with its cell estimated from like compounds, by learned potentials and a fit to DFT's volumes"}, "ground_state": {"method": "r²SCAN+rVV10", "program": "dft", "energy_above_hull_meV_per_atom": 40, "band_gap_eV": 2.85, "band_gap_with_spin_orbit_eV": 2.8, "magnetic_order": "none"}, "run_times": {"this_property": ["HSE06 single point with band energies (12 atoms, 32 k-points, bands at 2 k-points): 26 s on 32 vCPUs (Intel Xeon).", "HSE06 single point with band energies (12 atoms, 16 k-points, bands at 1 k-point): 17 s on 16 vCPUs (Intel Xeon).", "HSE06+SOC single point with band energies (12 atoms, 16 k-points, bands at 1 k-point): 4.8 min on 32 vCPUs (Intel Xeon).", "Together these used 2.8 vCPU-hours."]}}